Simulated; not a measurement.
{"reaction": "Sc(CH3O)Cl2 + CH3OH → Sc(CH3O)2Cl + HCl", "what": "Protolysis in the gas: the CH3O of CH3OH takes the place of Cl on Sc, and that leaves with its H.", "about": "One reaction of two uncharged molecules in the gas. The first is a precursor for atomic layer or chemical vapour deposition, a fragment of one or the product of its earlier exchanges, and the other a co-reactant, etchant, by-product or radical that it may meet. Such reactions run where doses overlap, and are only analogues of those on a surface. The reaction was listed by rule, so the same pair may react faster in another way, and its molecules may never have been made. Each is taken as a monomer, though some, such as BH3 and many of Al's, dimerise. Formulas show which atoms are joined, and no multiple bonds.", "method": {"program": "PySCF 2.15.1, in Gaussian basis sets with density fitting. Elements beyond Kr have scalar-relativistic core potentials, and lighter ones no relativity.", "search": "The learned potential OrbMol-v2 searched each molecule's shapes, conformers and spins. It sought the path from random guesses with the bonds half made, and by drawing the free molecules together, and followed each saddle down on both sides. Isomers of one complex are taken to interconvert freely.", "structures": "The lowest few forms of each molecule and the lowest path's saddles were relaxed in ωB97X-D3(BJ), in def2-TZVP with def2-SVP on C and H. So were that path's intermediates, and the reactants' complex and the deepest one where the potential binds them by over 34 kJ/mol, in one whole spin. That functional also gave the harmonic vibrations (by finite differences), the dipoles, the Mayer bond orders and the Hirshfeld charges, whose free atoms are spherical, spin-restricted Hartree–Fock ones.", "energies": "Single points on those structures in def2-TZVPD, with no counterpoise correction. ωB97M-V is the main method, and each molecule has the spin that is lowest in it. Open shells are unrestricted, and so is a singlet saddle, pair's complex or molecule with a partly filled d shell, where ωB97X-D3(BJ) finds that lower. Those states were tested for stability only in that functional, from which the others start. The d⁰ molecules of Cr, Ru and Os were tested too, unless a doubt says otherwise, but are taken as open shells only where all four functionals prefer that by 8 kJ/mol or more, since exact exchange favours it. Other singlet molecules are restricted and untested. r²SCAN has no exact exchange, and usually puts barriers too low. Spin–orbit coupling is left out, but for the levels of free O, OH and halogen atoms, which are from separate first-order PBE0 runs in our DFT code.", "CCSD(T)": "On restricted Hartree–Fock orbitals with a frozen core, in def2-TZVPP, plus MP2's change on going to def2-QZVPP. It isn't extrapolated to a complete basis. Transition metals' outer s and p shells, and the d shells of Ga to Br and In to I, are correlated in these valence bases with no counterpoise correction, which overbinds their saddles and complexes (by up to 26 kJ/mol, or 39%, in a few tests in MP2).", "thermal_terms": "Ideal gases at 1 bar, of rigid rotors with unscaled harmonic vibrations, each in one conformer. The entropy of modes under about 100 cm⁻¹ is damped by Grimme's formula. All the methods share these terms.", "rates": "Transition-state theory from the free reactants over each saddle, with Eckart's tunnelling. That is in series with their meeting, as hard spheres 5 Å across, and with the products' parting, by detailed balance with such a meeting (or for a single product, with its falling apart at kT/h). They're forward rates, in the limit of high pressure, with any complex in a steady state. An error of 10 kJ/mol changes one eightfold at 300 °C. The shared entropies' error can be tenfold too, and isn't in the spread."}, "known_errors": ["Against measurements on small molecules, ωB97M-V missed three of our five marks. Its reaction enthalpies are off by 7 kJ/mol on average (8%) in 27 cases with no transition metal, which passed, and by 20 (24%) in 14 with one, which missed. Its 16 rates of abstraction are off threefold on average, which passed. Its 12 other rates are off twentyfold, and their changes between like cases by 106%, which missed. The worst are its only two of transition metals: Ti(NMe2)4 with NH3 is ten million times too slow, for no known reason, and Fe(CO)4 with H2, which changes spin, 20,000 times too fast. Its 20 activation energies are off by 7 kJ/mol (42%), which missed. In that order CCSD(T), which lacks that Ti case, is off by 6%, 16%, elevenfold, eightfold and 21%. Four more cases have no calculated rate. Nearly all the rates are of silanes and germanes, and none is of Mo, W, Ru, Rh or Ir, nor of an exchange between centres, a silylation, an addition to an oxo or a transfer of O.", "In 47 random cases with a rate, most of them small, a separate search from other random starts gave one over ten times higher in 1 (2%), by 300,000 times, and over ten times lower in 2.", "DFT refines only the potential's lowest saddle for a stage, unless that fails. "], "molecules": {"Sc(CH3O)Cl2": {"spin": "singlet", "reacting_bonds": ["Sc–Cl 2.30 Å, order 1.00"], "charges_e": ["Sc +0.74"], "dipole_D": 3.62, "symmetry_number": 2}, "CH3OH": {"spin": "singlet", "reacting_bonds": ["H–O 0.96 Å, order 0.98"], "dipole_D": 1.78, "symmetry_number": 1}, "Sc(CH3O)2Cl": {"spin": "singlet", "reacting_bonds": ["Sc–O 1.85 Å, order 0.94"], "charges_e": ["Sc +0.79"], "dipole_D": 3.81, "symmetry_number": 2}, "HCl": {"spin": "singlet", "reacting_bonds": ["H–Cl 1.28 Å, order 0.99"], "dipole_D": 1.26, "symmetry_number": 1}}, "reaction_enthalpy_at_298_K_kJ_mol": {"ωB97M-V": 28.4, "PW6B95-D3(BJ)": 29.2, "PBE0-D3(BJ)": 31.7, "r²SCAN-D4": 29.2, "CCSD(T)": 26.0, "range": "5.7 kJ/mol, 20% of their mean size", "signs": "agree"}, "of_which_zero_point_kJ_mol": -11.5, "reaction_entropy_at_298_K_J_mol_K": -10.2, "ωB97M-V_reaction_free_energy_at_1_bar_kJ_mol": {"100 °C": 32.7, "200 °C": 34.3, "300 °C": 35.9, "400 °C": 37.4}, "paths": [{"whole_spin": "singlet", "tries": 80, "path": "The lowest found. A lower one may exist.", "stages": [{"no_barrier": "On the potential the free products can fall together into the reactants' complex with no barrier. ωB97X-D3(BJ) single points at 23 places on that approach, from +1 to -179 kJ/mol over those molecules in their lowest spins, show none over 4 kJ/mol, though one between two of them wouldn't show, and that functional and basis tend to bind more than ωB97M-V does."}], "lowest_complexes_found": [{"what": "the reactants' complex", "enthalpy_over_the_free_reactants_at_298_K_kJ_mol": {"ωB97M-V": -122.1, "PW6B95-D3(BJ)": -116.5, "PBE0-D3(BJ)": -117.9, "r²SCAN-D4": -120.3, "range": "5.6 kJ/mol, 5% of their mean size", "signs": "agree"}, "entropy_at_298_K_J_mol_K": -146.2, "parting": ["Sc–Cl 2.34 Å, order 0.93", "H–O 0.97 Å, order 0.94"], "forming": ["Sc–O 2.18 Å, order 0.31", "H–Cl 2.90 Å, order 0.00"], "charge_on_the_first_reactants_atoms_e": -0.28}]}], "rates": {"no_saddle": "The methods enter only by the reaction's free energy, so their agreement says nothing of the rate's error.", "°C": [100, 200, 300, 400], "log10_rate_constant_cm3_per_molecule_and_s": {"ωB97M-V": [-14.0, -13.1, -12.6, -12.2], "PW6B95-D3(BJ)": [-14.1, -13.2, -12.6, -12.2], "PBE0-D3(BJ)": [-14.4, -13.5, -12.9, -12.4], "r²SCAN-D4": [-14.1, -13.2, -12.6, -12.2], "CCSD(T)": [-13.6, -12.9, -12.3, -12.0], "range": [0.8, 0.6, 0.6, 0.4]}, "ωB97M-V_log10_chance_per_collision": [-4.6, -3.8, -3.3, -2.9], "ωB97M-V_limited_at_300_°C_by": "the products' parting, so this is only a ceiling, and the need to line up can make the real rate far lower"}, "doubts": ["Some of these results are doubtful; see the notes after them."], "notes_on_the_results": {"doubts": ["At 100 °C and 1 bar a complex's free energy in ωB97M-V is 67 kJ/mol under both the free reactants' and the products'. So once collisions have cooled it the pair can be held there, and the products may come far more slowly than this rate, which counts only free reactants."]}, "run_times": ["search over shapes, conformers and spins, with the learned potential OrbMol-v2, 4 runs (2 to 12 atoms): 10 to 24 s each on 4 vCPUs (AMD EPYC, Intel Xeon).", "ωB97X-D3(BJ) relaxations and vibrations, and single points in four functionals, in PySCF, 2 runs (8 to 12 atoms): 179 to 434 s each on 8 vCPUs (AMD EPYC).", "ωB97X-D3(BJ) relaxations and vibrations, and single points in four functionals, in PySCF, 2 runs (2 to 6 atoms): 8 to 31 s each on 4 vCPUs (AMD EPYC).", "search for a reaction's path, with the learned potential OrbMol-v2 (14 atoms): 392 s on 16 vCPUs (AMD EPYC).", "ωB97X-D3(BJ) single points along a path, in PySCF (14 atoms): 377 s on 8 vCPUs (AMD EPYC).", "ωB97X-D3(BJ) relaxation of a complex, its vibrations, and single points in four functionals, in PySCF (14 atoms): 1,029 s on 8 vCPUs (AMD EPYC).", "CCSD(T) in a triple-zeta basis, and MP2 in that and a quadruple-zeta one, in PySCF (8 atoms): 530 s on 8 vCPUs (Intel Xeon).", "CCSD(T) in a triple-zeta basis, and MP2 in that and a quadruple-zeta one, in PySCF, 2 runs (2 to 6 atoms): 4 to 21 s each on 4 vCPUs (AMD EPYC).", "CCSD(T) in a triple-zeta basis, and MP2 in that and a quadruple-zeta one, in PySCF (12 atoms): 1,786 s on 16 vCPUs (Intel Xeon)."]}